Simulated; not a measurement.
{"reaction": "AlF3 + SiCl3 → AlF2 + SiCl3F", "what": "Abstraction in the gas: SiCl3 takes F from Al.", "about": "One reaction of two uncharged molecules in the gas. The first is a precursor for atomic layer or chemical vapour deposition, a fragment of one or the product of its earlier exchanges, and the other a co-reactant, etchant, by-product or radical that it may meet. Such reactions run where doses overlap, and are only analogues of those on a surface. The reaction was listed by rule, so the same pair may react faster in another way, and its molecules may never have been made. Each is taken as a monomer, though some, such as BH3 and many of Al's, dimerise. Formulas show which atoms are joined, and no multiple bonds.", "method": {"program": "PySCF 2.15.1, in Gaussian basis sets with density fitting. Elements beyond Kr have scalar-relativistic core potentials, and lighter ones no relativity.", "search": "The learned potential OrbMol-v2 searched each molecule's shapes, conformers and spins. It sought the path from random guesses with the bonds half made, and by drawing the free molecules together, and followed each saddle down on both sides. Isomers of one complex are taken to interconvert freely.", "structures": "The lowest few forms of each molecule and the lowest path's saddles were relaxed in ωB97X-D3(BJ), in def2-TZVP with def2-SVP on C and H. So were that path's intermediates, and the reactants' complex and the deepest one where the potential binds them by over 34 kJ/mol, in one whole spin. That functional also gave the harmonic vibrations (by finite differences), the dipoles, the Mayer bond orders and the Hirshfeld charges, whose free atoms are spherical, spin-restricted Hartree–Fock ones.", "energies": "Single points on those structures in def2-TZVPD, with no counterpoise correction. ωB97M-V is the main method, and each molecule has the spin that is lowest in it. Open shells are unrestricted, and so is a singlet saddle, pair's complex or molecule with a partly filled d shell, where ωB97X-D3(BJ) finds that lower. Those states were tested for stability only in that functional, from which the others start. The d⁰ molecules of Cr, Ru and Os were tested too, unless a doubt says otherwise, but are taken as open shells only where all four functionals prefer that by 8 kJ/mol or more, since exact exchange favours it. Other singlet molecules are restricted and untested. r²SCAN has no exact exchange, and usually puts barriers too low. Spin–orbit coupling is left out, but for the levels of free O, OH and halogen atoms, which are from separate first-order PBE0 runs in our DFT code.", "CCSD(T)": "On restricted Hartree–Fock orbitals with a frozen core, in def2-TZVPP, plus MP2's change on going to def2-QZVPP. It isn't extrapolated to a complete basis. Transition metals' outer s and p shells, and the d shells of Ga to Br and In to I, are correlated in these valence bases with no counterpoise correction, which overbinds their saddles and complexes (by up to 26 kJ/mol, or 39%, in a few tests in MP2).", "thermal_terms": "Ideal gases at 1 bar, of rigid rotors with unscaled harmonic vibrations, each in one conformer. The entropy of modes under about 100 cm⁻¹ is damped by Grimme's formula. All the methods share these terms.", "rates": "Transition-state theory from the free reactants over each saddle, with Eckart's tunnelling. That is in series with their meeting, as hard spheres 5 Å across, and with the products' parting, by detailed balance with such a meeting (or for a single product, with its falling apart at kT/h). They're forward rates, in the limit of high pressure, with any complex in a steady state. An error of 10 kJ/mol changes one eightfold at 300 °C. The shared entropies' error can be tenfold too, and isn't in the spread."}, "known_errors": ["Against measurements on small molecules, ωB97M-V missed three of our five marks. Its reaction enthalpies are off by 7 kJ/mol on average (8%) in 27 cases with no transition metal, which passed, and by 20 (24%) in 14 with one, which missed. Its 16 rates of abstraction are off threefold on average, which passed. Its 12 other rates are off twentyfold, and their changes between like cases by 106%, which missed. The worst are its only two of transition metals: Ti(NMe2)4 with NH3 is ten million times too slow, for no known reason, and Fe(CO)4 with H2, which changes spin, 20,000 times too fast. Its 20 activation energies are off by 7 kJ/mol (42%), which missed. In that order CCSD(T), which lacks that Ti case, is off by 6%, 16%, elevenfold, eightfold and 21%. Four more cases have no calculated rate. Nearly all the rates are of silanes and germanes, and none is of Mo, W, Ru, Rh or Ir, nor of an exchange between centres, a silylation, an addition to an oxo or a transfer of O.", "In 47 random cases with a rate, most of them small, a separate search from other random starts gave one over ten times higher in 1 (2%), by 300,000 times, and over ten times lower in 2.", "DFT refines only the potential's lowest saddle for a stage, unless that fails. "], "molecules": {"AlF3": {"spin": "singlet", "reacting_bonds": ["Al–F 1.64 Å, order 1.15"], "charges_e": ["Al +0.86"], "dipole_D": 0.0, "symmetry_number": 6}, "SiCl3": {"spin": "doublet", "dipole_D": 0.59, "symmetry_number": 3}, "AlF2": {"spin": "doublet", "charges_e": ["Al +0.60"], "dipole_D": 1.82, "symmetry_number": 2}, "SiCl3F": {"spin": "singlet", "reacting_bonds": ["Si–F 1.58 Å, order 1.18"], "charges_e": ["Si +0.42"], "dipole_D": 0.54, "symmetry_number": 3}}, "reaction_enthalpy_at_298_K_kJ_mol": {"ωB97M-V": -0.5, "PW6B95-D3(BJ)": 2.4, "PBE0-D3(BJ)": 1.6, "r²SCAN-D4": 4.0, "CCSD(T)": 1.7, "range": "4.5 kJ/mol, of values near zero", "signs": "too near zero to tell"}, "of_which_zero_point_kJ_mol": 0.4, "reaction_entropy_at_298_K_J_mol_K": -0.6, "ωB97M-V_reaction_free_energy_at_1_bar_kJ_mol": {"100 °C": -0.3, "200 °C": -0.2, "300 °C": -0.1, "400 °C": 0.0}, "paths": [{"whole_spin": "doublet", "tries": 336, "path": "The lowest found. A lower one may exist.", "stages": [{"saddle_between": "the reactants' complex and the products' complex, by descents in DFT", "imaginary_mode_cm-1": "131i", "enthalpy_over_the_free_reactants_at_298_K_kJ_mol": {"ωB97M-V": 21.1, "PW6B95-D3(BJ)": 14.6, "PBE0-D3(BJ)": 10.2, "r²SCAN-D4": 7.0, "CCSD(T)": 26.0, "range": "19.0 kJ/mol, 120% of their mean size", "signs": "agree"}, "of_which_zero_point_kJ_mol": 2.2, "entropy_at_298_K_J_mol_K": -161.4, "parting": ["Al–F 1.96 Å, order 0.40"], "forming": ["Si–F 1.70 Å, order 0.79"], "other_bonds_between_the_two": ["Al–Si 2.73 Å, order 0.42"], "charge_on_the_first_reactants_atoms_e": -0.16, "spin_on_them": 0.65, "structure_Å": "Al 0.00 0.00 0.00; F -1.52 0.63 0.03; F 0.34 -1.40 0.81; F 0.33 -0.42 -1.89; Cl 1.05 2.61 -2.03; Si 1.61 0.67 -2.10; Cl 1.99 0.27 -4.05; Cl 3.28 0.15 -1.09"}], "lowest_complexes_found": [{"what": "the reactants' complex", "enthalpy_over_the_free_reactants_at_298_K_kJ_mol": {"ωB97M-V": -53.4, "PW6B95-D3(BJ)": -53.9, "PBE0-D3(BJ)": -52.1, "r²SCAN-D4": -55.7, "range": "3.6 kJ/mol, 7% of their mean size", "signs": "agree"}, "entropy_at_298_K_J_mol_K": -142.9, "parting": ["Al–F 1.68 Å, order 0.96"], "forming": ["Si–F 2.62 Å, order 0.10"], "other_bonds_between_the_two": ["Al–Cl 2.38 Å, order 0.48"], "charge_on_the_first_reactants_atoms_e": -0.27, "spin_on_them": 0.05}]}], "rates": {"°C": [100, 200, 300, 400], "log10_rate_constant_cm3_per_molecule_and_s": {"ωB97M-V": [-17.9, -17.2, -16.7, -16.3], "PW6B95-D3(BJ)": [-17.0, -16.5, -16.1, -15.8], "PBE0-D3(BJ)": [-16.4, -16.0, -15.7, -15.5], "r²SCAN-D4": [-15.9, -15.6, -15.4, -15.3], "CCSD(T)": [-18.6, -17.7, -17.2, -16.7], "range": [2.7, 2.1, 1.8, 1.4]}, "ωB97M-V_log10_chance_per_collision": [-8.4, -7.7, -7.3, -7.0], "ωB97M-V_limited_at_300_°C_by": "a saddle", "ωB97M-V_tunnelling_factor_at_the_highest_saddle": [1.0, 1.0, 1.0, 1.0]}, "doubts": ["Some of these results are doubtful; see the notes after them."], "notes_on_the_results": {"doubts": ["DFT didn't confirm the potential's lowest saddle for a stage of the doublet path, so the one given is from its next, which was up to 39 kJ/mol higher."]}, "run_times": ["search over shapes, conformers and spins, with the learned potential OrbMol-v2, 4 runs (3 to 5 atoms): 13 to 20 s each on 4 vCPUs (AMD EPYC).", "ωB97X-D3(BJ) relaxations and vibrations, and single points in four functionals, in PySCF, 3 runs (3 to 4 atoms): 52 to 217 s each on 4 vCPUs (AMD EPYC).", "ωB97X-D3(BJ) relaxations and vibrations, and single points in four functionals, in PySCF (5 atoms): 98 s on 8 vCPUs (AMD EPYC).", "search for a reaction's path, with the learned potential OrbMol-v2, 2 runs (8 atoms): 230 to 339 s each on 16 vCPUs (AMD EPYC).", "ωB97X-D3(BJ) saddle search and vibrations, and single points in four functionals, in PySCF (8 atoms): 6,138 s on 8 vCPUs (AMD EPYC).", "ωB97X-D3(BJ) relaxation of a complex, in PySCF (8 atoms): 301 s on 8 vCPUs (AMD EPYC).", "ωB97X-D3(BJ) relaxation of a complex, its vibrations, and single points in four functionals, in PySCF (8 atoms): 1,213 s on 8 vCPUs (AMD EPYC).", "CCSD(T) in a triple-zeta basis, and MP2 in that and a quadruple-zeta one, in PySCF (8 atoms): 4,053 s on 16 vCPUs (AMD EPYC).", "CCSD(T) in a triple-zeta basis, and MP2 in that and a quadruple-zeta one, in PySCF, 2 runs (3 to 4 atoms): 43 to 179 s each on 4 vCPUs (AMD EPYC).", "CCSD(T) in a triple-zeta basis, and MP2 in that and a quadruple-zeta one, in PySCF, 2 runs (4 to 5 atoms): 212 to 302 s each on 8 vCPUs (AMD EPYC)."]}